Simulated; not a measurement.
{"property": "ideal tensile strength", "host": "Zr", "host_structure": "hcp", "load": "tension along [2 -1 -1 0]", "series": ["Ideal strengths of hcp Zr", "The ideal strength of hcp crystals in tension along [2 -1 -1 0]"], "definition": "The crystal is stretched along [2 -1 -1 0], which is z, with its atoms and the other five stresses relaxed. The x axis is along [0 0 0 1]. The ideal strength is the first peak of the true stress against the engineering strain, along a path that keeps the cell's periodicity and the symmetry that the load leaves. It is an upper bound for a crystal with no defects, and real ones usually fail far below it.", "method": "r²SCAN, PBEsol and RPBE each relaxed the crystal and followed its own path, in VASP 6.6.1 (a patched build), in a cell of 2 atoms with 8,232 k-points and Methfessel–Paxton smearing of 0.16 eV. All values are from plane waves to 600 eV and the PAW dataset Zr_sv_GW. Stresses were corrected for the basis's Pulay stress. An optimiser of ours relaxed whatever the load's symmetry leaves free, until what was left should change the stress by about 1% or 0.02 GPa, though a point, even the peak, can be some 6% high where the crystal is about to give way. The highest point was then nudged, within that symmetry, and relaxed again more tightly. A fall of under 2% or 0.12 GPa isn't counted as a peak. The peak is the highest calculated point, so its strain can be off by half a step, and its stress can be about 2% low. The runs had no spin, and at the highest stress a start from parallel moments found no lower state. r²SCAN's path was tested near its highest stress, and further back if it was unstable there. The test took the phonons by finite displacements (Phonopy), at the 16 wavevectors of a supercell of 32 atoms with 125 k-points, and long waves in every direction from the elastic constants under that stress. It misses instabilities at other wavevectors, and any that has healed by that strain. Wavevectors are in the conventional cell's reciprocal vectors. There is no spin–orbit coupling, zero-point motion or temperature.", "known_errors": "On the cases calculated so far, the main method missed its check against published measurements, most of them taken from abstracts or at second hand: the limit in tension should be at least the strength of the best whiskers, nanowires and sheets, and was 2.4 times that at the median of 31 axes. But it was over 10% below in 5, mostly fcc metals along [1 1 0], whose measurements are themselves doubtful. Over all, the order was right in 84% of the pairs whose measurements differ by over 30%. In a sample of cases, a finer k-mesh with less smearing moved most peaks by under 1%, but several metals' by up to 7%. Where a curve pauses, the mesh can also decide whether that pause counts as the first peak, and so change the value severalfold. Single points in a second code, our DFT code, on the same structures gave most peak stresses within 2%, and all over 1 GPa within 6%. A metal's first slope is less certain than its peak. ", "peak_stress_GPa": {"r2SCAN": 4.03, "PBEsol": 2.62, "RPBE": 3.18}, "agreement": "The methods span 1.41 GPa, or 43% of their mean size.", "strain_at_the_peak_percent": {"r2SCAN": 5.3, "PBEsol": 3.8, "RPBE": 5.0}, "how_the_path_ends": {"r2SCAN, PBEsol and RPBE": "The stress passes through a smooth peak."}, "earlier_instability": "In r²SCAN no tested phonon or long wave is clearly unstable at a strain of 4.4%, where the stress is 97% of its highest.", "peak_stress_over_modulus_under_this_load_r2SCAN": 0.034, "unstrained_crystal": {"space_group": "P6_3/mmc (194)", "conventional_cell_to_which_the_indices_refer": {"r2SCAN": {"a_ang": 3.246, "c_ang": 5.153, "gamma": 120.0}, "PBEsol": {"a_ang": 3.187, "c_ang": 5.115, "gamma": 120.0}, "RPBE": {"a_ang": 3.262, "c_ang": 5.205, "gamma": 120.0}}, "modulus_under_this_load_from_the_elastic_constants_r2SCAN_GPa": 117, "the_same_from_a_parabola_through_the_path's_first_three_points_r2SCAN_GPa": 114, "structure_r2SCAN": {"cell_ang": [[0.0, 0.0, 3.246], [0.0, -2.811, -1.623], [5.153, 0.0, 0.0]], "atoms_ang": ["Zr 1.288 -1.874 0.000", "Zr 3.864 -0.937 1.623"]}}, "path_r2SCAN": {"columns": ["strain_percent", "stress_GPa", "energy_meV_per_atom", "volume_change_percent", "strain_along_x_percent", "strain_along_y_percent", "the_Zr–Zr_bond_that_stretches_most_ang"], "rows": ["0.0 | 0.0 | 0.0 | 0.0 | 0.0 | 0.0 | 3.246", "1.0 | 1.11 | 0.8 | 0.4 | -0.3 | -0.3 | 3.279", "2.5 | 2.65 | 4.9 | 1.0 | -0.7 | -0.8 | 3.327", "3.8 | 3.6 | 10.6 | 1.4 | -1.0 | -1.3 | 3.368", "4.4 | 3.89 | 13.9 | 1.5 | -1.3 | -1.5 | 3.388", "5.0 | 4.03 | 17.4 | 1.5 | -1.5 | -1.8 | 3.409", "5.3 | 4.03 | 19.3 | 1.5 | -1.7 | -2.0 | 3.419", "6.2 | 3.91 | 24.5 | 1.4 | -2.2 | -2.4 | 3.449", "7.5 | 3.49 | 31.0 | 1.1 | -2.9 | -3.1 | 3.49"]}, "tests_of_stability_r2SCAN": {"columns": ["strain_percent", "lowest_phonon", "stiffness_of_the_softest_long_wave_GPa"], "rows": ["4.4 | 0.65 THz at q = (0.25, 0.375, 0.5) | 19.6"]}, "path_PBEsol_strain_percent_and_stress_GPa": "0.0 0.0; 1.0 0.97; 2.5 2.14; 3.1 2.45; 3.8 2.62; 4.4 2.6; 5.0 2.39", "path_RPBE_strain_percent_and_stress_GPa": "0.0 0.0; 1.0 0.93; 2.5 2.25; 3.8 2.96; 4.4 3.13; 5.0 3.18; 5.6 3.1; 6.2 2.97; 7.5 2.64", "at_the_highest_stress_r2SCAN": {"space_group": "Cmcm (63)", "stresses_xx_yy_zz_yz_xz_xy_GPa_tension_positive": [0.0, 0.0, 4.03, 0.0, 0.0, 0.0], "bonds_in_the_cell_with_their_lengths_unstrained_and_here_ang": ["2 Zr–Zr: 3.25 to 3.42", "2 Zr–Zr: 3.19 to 3.20", "4 Zr–Zr: 3.25 to 3.24", "4 Zr–Zr: 3.19 to 3.16"], "structure": {"cell_ang": [[0.0, 0.0, 3.419], [0.0, -2.756, -1.71], [5.065, 0.0, 0.0]], "atoms_ang": ["Zr 1.266 -1.778 0.000", "Zr 3.799 -0.977 1.710"]}}, "run_times": ["r²SCAN relaxation of the crystal, in VASP (2 atoms): 543 s on 16 vCPUs (AMD EPYC).", "r²SCAN relaxations along the path, in VASP, 3 runs (2 atoms): 1,163 to 1,233 s each on 16 vCPUs (AMD EPYC, Intel Xeon).", "r²SCAN single point at the peak, and a trial of moments, in VASP (2 atoms): 754 s on 16 vCPUs (AMD EPYC).", "r²SCAN phonons and stiffness of the unstrained crystal, in VASP (36 atoms): 6,465 s on 32 vCPUs (AMD EPYC).", "r²SCAN phonons and stiffness of the strained crystal, in VASP (32 atoms): 7,520 s on 32 vCPUs (Intel Xeon).", "PBEsol relaxation of the crystal, in VASP (2 atoms): 96 s on 16 vCPUs (Intel Xeon).", "PBEsol relaxations along the path, in VASP (2 atoms): 766 s on 16 vCPUs (AMD EPYC).", "RPBE relaxation of the crystal, in VASP (2 atoms): 95 s on 16 vCPUs (AMD EPYC).", "RPBE relaxations along the path, in VASP, 2 runs (2 atoms): 306 to 1,243 s each on 16 vCPUs (AMD EPYC, Intel Xeon)."]}